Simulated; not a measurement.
{"formula": "K3Mo2O6F3", "space_group": "P6_3/mmc", "property": "band gap", "method": {"name": "HSE06, without phonons or spin–orbit coupling, but for the values that name the coupling", "program": "dft"}, "structure": {"cell": {"a": 5.892, "c": 14.841}, "sites": [["K", "2c", "1/3", "2/3", 0.25], ["K", "4f", "1/3", "2/3", 0.5498], ["Mo", "4e", 0, 0, 0.1387], ["O", "12k", 0.1565, 0.313, 0.093], ["F", "6h", 0.8605, 0.721, 0.25]], "relaxed_in": "r²SCAN", "starting_structure": "a guess, made by putting other elements into another crystal's structure, and relaxing or resizing it with learned potentials"}, "values": {"band_gap_eV": 5.35, "gap_type": "direct", "valence_top_at": "Γ", "conduction_bottom_at": "Γ", "least_direct_gap_eV": 5.35, "band_gap_with_spin_orbit_eV": 5.34}, "ground_state": {"method": "r²SCAN", "program": "dft", "energy_above_hull_meV_per_atom": 0, "band_gap_eV": 4.24, "magnetic_order": "none"}, "notes_on_the_results": {"notes": ["The gap with spin–orbit coupling is HSE06's, less the 0.01 eV that the coupling takes from the gap in r²SCAN on this structure."], "on_the_method": {"known_error": "In our tests on 35 oxides of early transition metals to which it gave over 4 eV, HSE06's gap was always wider than the measured one, mostly an edge of absorption, by 1.0 eV on average."}}, "run_times": {"this_property": ["HSE06 single point with band energies (28 atoms, 32 k-points, bands at 2 k-points): 50 s on 16 vCPUs (Intel Xeon).", "r²SCAN+SOC single point with band energies (28 atoms, 32 k-points, with a search for the band edges over many further k-points): 18 s on 16 vCPUs (Intel Xeon).", "Together these used 18 vCPU-minutes.", "Of these, the runs added for a study of the band edges with spin–orbit coupling (methods run: r²SCAN+SOC) used 4.8 vCPU-minutes.", "A calculation may also rest on runs that weren't added for it."]}}